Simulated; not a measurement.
{"series": "Adsorption of water and the alcohols, ROH, on hydroxylated hexagonal La₂O₃(0001), with 10.0 OH per nm²", "what_changes": "the group R", "about": "These values are gathered from the members' own records, and the series may have further members that aren't given here. A pair of members is compared in the methods that have both. The methods disagree on it if two put it in opposite orders, each by more than any stated margin, and it's otherwise too close to tell if one is within that margin. Signs are counted likewise. A percentage is null where the mean size is within the margin. Agreement between methods doesn't show that they're right.", "quantities": [{"quantity": "adsorption energy, in eV", "methods_and_checks": ["Plane-wave PAW DFT, with one adsorbate in a periodic slab's cell. A learned potential proposed the poses, r²SCAN+rVV10 relaxed the best, and the other functionals took its lowest structure, which they relaxed again on metals and left as it was elsewhere, so another form may be lower in them. Each value is for the lowest structure found in which the adsorbate stays whole, counted from the clean slab and the free adsorbate, and is negative for binding. A member that reacted in every start, or in effect in its lowest structure, is missing. Reactions weren't searched for and no barrier was calculated, so a member with no remark on a lower product may be only metastable too. Members can also differ in their cell, as each one's coverage shows, and unlike surfaces in their slab's thickness and in how fully they're ended."], "members": [{"member": "H2O", "note": "0.8 per nm²; O bonded to the surface's La at 2.81 Å, hydrogen-bonded; counted from a metastable form of the clean slab; its class is unchecked against measurements", "r²SCAN+rVV10": -0.96, "rev-vdW-DF2": -0.85, "RPBE-D3": -0.74, "HSE06-D3": -0.91, "ωB97M-V": -0.85}, {"member": "MeOH", "note": "0.8 per nm²; O bonded to the surface's La at 2.66 Å, hydrogen-bonded, with 1 La–O bond of the slab opened; counted from a metastable form of the clean slab; its class is unchecked against measurements", "r²SCAN+rVV10": -1.09, "rev-vdW-DF2": -0.96, "RPBE-D3": -0.9, "HSE06-D3": -1.08, "ωB97M-V": -1.03}, {"member": "iPrOH", "note": "0.8 per nm²; O bonded to the surface's La at 2.74 Å, hydrogen-bonded; counted from a metastable form of the clean slab; its class is unchecked against measurements", "r²SCAN+rVV10": -1.19, "rev-vdW-DF2": -1.05, "RPBE-D3": -0.98, "HSE06-D3": -1.21, "ωB97M-V": -1.12}], "agreement": {"margin": 0.05, "all methods": {"on_each_member's_sign": {"agree": 3, "disagree": 0}, "on_each_pair's_order": {"agree": 3, "disagree": 0}}, "rev-vdW-DF2 against r²SCAN+rVV10": {"on_each_member's_sign": {"agree": 3, "disagree": 0}, "on_each_pair's_order": {"agree": 3, "disagree": 0}, "mean_difference": 0.127, "mean_absolute_difference_as_percent_of_the_mean_size": 11.7, "mean_absolute_difference_in_changes_between_members_as_percent_of_their_mean_size": 13.0}, "RPBE-D3 against r²SCAN+rVV10": {"on_each_member's_sign": {"agree": 3, "disagree": 0}, "on_each_pair's_order": {"agree": 3, "disagree": 0}, "mean_difference": 0.207, "mean_absolute_difference_as_percent_of_the_mean_size": 19.1, "mean_absolute_difference_in_changes_between_members_as_percent_of_their_mean_size": 13.0}, "HSE06-D3 against r²SCAN+rVV10": {"on_each_member's_sign": {"agree": 3, "disagree": 0}, "on_each_pair's_order": {"agree": 3, "disagree": 0}, "mean_difference": 0.0133, "mean_absolute_difference_as_percent_of_the_mean_size": 2.5, "mean_absolute_difference_in_changes_between_members_as_percent_of_their_mean_size": 30.4}, "ωB97M-V against r²SCAN+rVV10": {"on_each_member's_sign": {"agree": 3, "disagree": 0}, "on_each_pair's_order": {"agree": 3, "disagree": 0}, "mean_difference": 0.08, "mean_absolute_difference_as_percent_of_the_mean_size": 7.4, "mean_absolute_difference_in_changes_between_members_as_percent_of_their_mean_size": 21.7}}}]}